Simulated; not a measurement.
{"material": "F-43m GaP(100) on I4/mcm TlSe(110)", "family": "junctions of semiconductors and insulators", "design": {"substrate": "TlSe", "film": "GaP", "fit": 1}, "method": "One abrupt interface between two stoichiometric slabs in vacuum, at 0 K, with the film strained to the substrate. Indices are on the axes of each space group's standard setting. Each crystal was relaxed beforehand in r²SCAN+rVV10 in VASP. The learned potential PET-MAD ranked its faces and endings, and with D3 chose the arrangement, and but for magnetic metals and some other magnets set the film's thinning and inner displacements and each slab's far face, which DFT holds as they are. r²SCAN+rVV10 in our DFT code (PAW, 480 eV, dipole correction) relaxed up to 6 Å on each side of the interface, and the same atoms of each slab alone, for up to three pairs of endings. The values are those of the pair with the highest work of separation less the cost of its two cuts, which is the potential's less what the bare slabs gain in DFT. Band edges are those of the unstrained bulk crystals in HSE06, plus any spin–orbit shift from r²SCAN in VASP, lined up by the atoms' potentials in each slab's middle, and followed to the interface along any field there.", "check_against_measurements": {"summary": "The valence offsets were compared with published measurements on 103 pairs, whatever face was measured, and the conduction offsets on 40, many of them derived from measured gaps. They were 0.91 and 0.93 eV off (root mean square). Half of the valence offsets were within 0.38 eV, but 19 missed by over 1 eV, and the worst by 3.9 eV. Sorted afterwards, those with a face that is said to be made neutral by a partly filled plane, or with a warning of a field, did no better than predicting no change, and those with a gap of over 6 eV were about 1.2 eV off. The work and the dipole are unchecked. About a fifth of the library was added after this comparison: most of its magnets, ordered alloys and semimetals, every crystal of over 24 atoms, and those with Pr, Nd or a noble gas.", "properties": {"valence offset": {"bar": "missed, with a mean error in a change of 0.92 eV, against a bar of 0.35 and 1.76 for predicting no change", "least_change_taken_as_resolved": "0.95 eV"}, "conduction offset": {"bar": "missed, with a mean error in a change of 0.70 eV, against a bar of 0.35 and 1.42 for predicting no change", "least_change_taken_as_resolved": "0.95 eV"}}}, "known_limit": "Our DFT code often warns that a k-mesh, which is shifted off Γ, lacks the crystal's symmetry. For 107 bulk crystals with that warning, the HSE06 gaps were within 0.1 eV of VASP's. Its effect on the slabs is untested.", "warnings": ["Spin–orbit coupling may close or invert TlSe's gap, which these edges don't allow for, so they may be out by a few tenths of an eV.", "Nothing tests how far the two crystals would react in time, or whether this interface could be grown. Other faces, endings or oxygen contents can give very different values."], "caution": "Some of these results are doubtful; see the notes after them.", "substrate": {"formula": "TlSe", "space_group": "I4/mcm", "lattice_lengths_A": [8.043, 8.043, 7.039], "face": "(110)", "cells_in_the_ending": 1, "outer_planes_before_relaxing": "Tl, Se at 0.8 Å, Tl₂Se₂ at 2.8 Å (the cut goes through a plane of Tl₂, and leaves it partly filled, with Tl)", "on_the_relaxed_bare_face": "each element's outermost atom lies at a depth of 0.0 Å for Tl and 0.5 Å for Se", "hse06_gap_eV": 0.52, "r2scan_rvv10_gap_without_spin_orbit_coupling_eV": 0.17, "spin_orbit_coupling_included": true, "bare_ionisation_energy_eV": 4.45, "bare_electron_affinity_eV": 3.92}, "film": {"formula": "GaP", "space_group": "F-43m", "lattice_lengths_A": [5.434, 5.434, 5.434], "face": "(100)", "cells_in_the_ending": 2, "outer_planes_before_relaxing": "Ga, P₂ at 1.4 Å, Ga₂ at 2.7 Å", "on_the_relaxed_bare_face": "each element's outermost atom lies at a depth of 0.0 Å for Ga and 0.2 Å for P", "note": "The lattice lengths are the unstrained crystal's, and the bare levels the strained film's.", "hse06_gap_eV": 2.21, "r2scan_rvv10_gap_without_spin_orbit_coupling_eV": 1.79, "spin_orbit_coupling_included": true, "bare_ionisation_energy_eV": 5.35, "bare_electron_affinity_eV": 3.14}, "fit": "8 cells of GaP(100) on 3 of TlSe(110), with [001] along [1-10], in 120.1 Å² and 208 atoms; the film is strained by +4.7% and −2.9% in the plane and −0.6% along its normal", "values": {"valence_offset_eV": -0.09, "conduction_offset_eV": 1.6, "work_of_separation_J_per_m2": 0.47, "shortest_distance_across_A": 2.43, "interface_dipole_eV": 0.81, "alignment": "between types I and II, as the two valence edges are nearly level"}, "standard_errors": {}, "definitions": {"valence_offset_eV": "The film's valence edge less the substrate's.", "conduction_offset_eV": "The film's conduction edge less the substrate's.", "work_of_separation_J_per_m2": "The energy to part the interface into two relaxed slabs, with the film still strained.", "shortest_distance_across_A": "The shortest distance between an atom of the substrate and one of the film.", "interface_dipole_eV": "How far joining raises the film's levels against the substrate's, from where a common vacuum level puts them."}, "search": ["the learned potential PET-MAD, with D3's dispersion, relaxed 32 placings of 2 pairs of endings, and has a work of separation of 0.46 J/m² for this one", "TlSe ends, before relaxing and in one cell of its face, in Tl, Se at 0.8 Å, Tl₂Se₂ at 2.8 Å (the cut goes through a plane of Tl₂, and leaves it partly filled, with Tl)", "GaP(100) is made neutral by a partly filled outer plane, and ends, before relaxing and in 2 cells of its face, in Ga, P₂ at 1.4 Å, Ga₂ at 2.7 Å"], "other_endings": ["in the same DFT with GaP ending in P, Ga₂ at 1.4 Å, P₂ at 2.7 Å, which ranks 0.18 J/m² behind: valence offset −1.15 eV, conduction offset +0.54 eV, dipole +1.10 eV and work of separation 0.65 J/m², with a bare ionisation energy of 6.70 eV for GaP and P–Se nearest across (its joined cell's furthest atom, of Tl, moved 2.50 Å; less sure, for states deep in a bare slab's gap, a rearranged joined cell and the start of a reaction or of mixing)"], "bonding": "shortest distance across 2.43 Å (Ga–Se, the film's atom first); contacts within 1.17 times their covalent radii and 0.7 Å of both atoms' shortest: Ga–Se 1.7 per nm² at 2.43–2.47 Å, Ga–Tl 0.8 per nm² at 2.93 Å", "structure": {"cell_A": [[-9.672, 5.985, 0.0], [-0.721, -11.971, 0.0], [0.0, 0.0, 56.0]], "symbols": "Tl Se Tl Tl Se Se Se Tl Tl Se Tl Tl Se Se Se Tl Tl Se Tl Tl Se Se Se Tl Tl Se Tl Tl Se Se Se Tl Tl Se Tl Tl Se Se Se Tl Tl Se Tl Tl Se Se Se Tl Tl Se Tl Tl Se Se Se Tl Tl Se Tl Tl Se Se Se Tl Tl Se Tl Tl Se Se Se Tl Tl Se Tl Tl Se Se Se Tl Tl Se Tl Tl Se Se Se Tl Tl Se Tl Tl Se Se Se Tl Ga P P Ga Ga P P Ga Ga P P Ga Ga P P Ga Ga P P Ga Ga P P Ga Ga P P Ga Ga P P Ga Ga P P Ga Ga P P Ga Ga P P Ga Ga P P Ga Ga P P Ga Ga P P Ga Ga P P Ga Ga P P Ga Ga P P Ga Ga P P Ga Ga P P Ga Ga P P Ga Ga P P Ga Ga P P Ga Ga P P Ga Ga P P Ga Ga P P Ga Ga P P Ga Ga P P Ga Ga P P Ga", "substrate_atoms": 96, "positions_from_the_learned_potential_A": [[-0.97, -1.59, 7.47], [-9.08, 1.48, 7.94], [-0.51, -5.88, 9.95], [-5.06, -3.1, 9.96], [-6.06, -0.56, 10.0], [-2.49, -2.45, 10.04], [-9.11, 1.49, 12.02], [-2.78, -4.49, 12.88], [-0.93, -1.5, 12.88], [-4.27, -1.5, 13.68], [-5.2, -2.99, 15.72], [-10.03, -0.0, 15.72], [-1.17, -3.41, 15.72], [-7.37, 0.42, 15.72], [-4.27, -1.5, 17.76], [-0.93, -1.5, 18.56], [-2.78, -4.49, 18.56], [-9.11, 1.5, 19.36], [-10.03, -0.0, 21.41], [-5.2, -2.99, 21.41], [-6.01, -0.42, 21.41], [-2.53, -2.57, 21.41], [-9.11, 1.5, 23.45], [-2.78, -4.46, 24.35], [-0.93, -1.51, 24.16], [-4.28, -1.53, 25.14], [-5.22, -3.03, 27.17], [-9.85, -0.05, 27.17], [-1.19, -3.55, 27.5], [-7.28, 0.54, 27.28], [-4.46, -1.26, 29.22], [-2.95, -5.0, 29.9], [-4.67, -7.58, 7.47], [-3.12, -10.49, 7.94], [-3.49, 0.11, 9.95], [-8.05, 2.88, 9.96], [-9.04, 5.43, 10.0], [-6.2, -8.43, 10.04], [-2.42, 1.49, 12.02], [-5.76, 1.5, 12.88], [-4.63, -7.48, 12.88], [-7.25, 4.49, 13.68], [-8.18, 2.99, 15.72], [-3.34, 0.0, 15.72], [-4.88, -9.4, 15.72], [-1.4, -11.55, 15.72], [-7.25, 4.49, 17.76], [-4.63, -7.48, 18.56], [-5.76, 1.5, 18.56], [-2.42, 1.5, 19.36], [-3.34, 0.0, 21.41], [-8.18, 2.99, 21.41], [-9.71, -6.41, 21.41], [-6.24, -8.56, 21.41], [-2.42, 1.5, 23.45], [-5.81, 1.5, 24.25], [-4.68, -7.44, 24.16], [-7.34, 4.43, 25.04], [-8.24, 3.06, 27.18], [-3.31, -0.04, 27.11], [-4.13, 2.54, 27.04], [-0.67, 0.34, 26.98], [-7.97, -7.22, 29.08], [-5.32, 2.11, 29.79], [-7.66, -1.59, 7.47], [-6.1, -4.5, 7.94], [-7.19, -5.88, 9.95], [-2.08, -9.09, 9.96], [-3.08, -6.54, 10.0], [-9.18, -2.45, 10.04], [-6.13, -4.5, 12.02], [-9.47, -4.49, 12.88], [-7.61, -1.5, 12.88], [-1.29, -7.48, 13.68], [-2.21, -8.98, 15.72], [-7.05, -5.99, 15.72], [-7.86, -3.41, 15.72], [-4.38, -5.56, 15.72], [-1.29, -7.48, 17.76], [-7.61, -1.5, 18.56], [-9.47, -4.49, 18.56], [-6.12, -4.49, 19.36], [-7.05, -5.99, 21.41], [-2.21, -8.98, 21.41], [-3.02, -6.41, 21.41], [-9.22, -2.57, 21.41], [-6.12, -4.49, 23.45], [-9.43, -4.47, 24.11], [-7.55, -1.51, 24.3], [-1.21, -7.37, 25.08], [-2.18, -9.1, 26.84], [-7.15, -5.86, 26.94], [-7.86, -3.3, 27.14], [-4.46, -5.58, 27.03], [-1.48, -7.7, 29.0], [-0.27, -0.58, 29.94], [-5.25, 0.45, 48.53], [-3.12, 0.91, 48.4], [-2.55, -2.99, 48.41], [-4.59, -9.27, 46.94], [-2.84, -1.04, 46.99], [-4.73, -1.41, 45.59], [-0.94, -0.67, 45.59], [-0.42, -2.53, 44.25], [-2.17, -10.77, 44.25], [-3.35, 0.83, 42.9], [-2.32, -2.91, 42.9], [-9.42, -6.28, 41.55], [-2.84, -1.04, 41.55], [-4.74, -1.41, 40.2], [-0.93, -0.67, 40.2], [-5.25, 0.46, 38.85], [-2.17, -10.77, 38.85], [-3.35, 0.83, 37.5], [-2.32, -2.91, 37.5], [-9.42, -6.27, 36.14], [-2.83, -1.03, 36.14], [-4.74, -1.41, 34.81], [-0.93, -0.63, 34.8], [-0.47, -2.54, 33.51], [-4.22, -3.26, 33.43], [-3.35, 0.99, 31.99], [-2.28, -3.05, 32.1], [-2.93, -1.09, 31.13], [-0.42, -2.54, 48.53], [-7.96, 3.9, 48.4], [-7.38, 0.01, 48.41], [-9.42, -6.28, 46.94], [-7.67, 1.95, 46.99], [-9.57, 1.58, 45.59], [-5.78, 2.32, 45.59], [-5.25, 0.46, 44.25], [-7.0, -7.77, 44.25], [-8.19, 3.82, 42.9], [-7.16, 0.08, 42.9], [-4.59, -9.27, 41.55], [-7.67, 1.95, 41.55], [-9.58, 1.58, 40.2], [-5.77, 2.33, 40.2], [-0.42, -2.54, 38.85], [-7.0, -7.77, 38.85], [-8.19, 3.82, 37.5], [-7.16, 0.08, 37.5], [-4.58, -9.27, 36.14], [-7.66, 1.96, 36.16], [-9.58, 1.58, 34.86], [-5.76, 2.29, 34.79], [-5.21, 0.42, 33.39], [-9.06, -0.31, 33.53], [-8.25, 3.98, 32.14], [-7.15, -0.23, 32.05], [-7.68, 1.88, 31.85], [-8.03, -4.04, 48.53], [-5.9, -3.58, 48.4], [-5.33, -7.47, 48.41], [-6.64, -1.79, 46.94], [-5.62, -5.53, 46.99], [-7.51, -5.9, 45.59], [-3.72, -5.16, 45.59], [-3.2, -7.02, 44.25], [-4.23, -3.28, 44.25], [-6.13, -3.66, 42.9], [-5.1, -7.4, 42.9], [-1.81, -4.78, 41.55], [-5.61, -5.53, 41.55], [-7.52, -5.9, 40.2], [-3.71, -5.16, 40.2], [-8.03, -4.03, 38.85], [-4.23, -3.29, 38.85], [-6.13, -3.66, 37.5], [-5.1, -7.4, 37.5], [-1.83, -4.79, 36.16], [-5.62, -5.53, 36.15], [-7.52, -5.88, 34.78], [-3.73, -5.16, 34.8], [-3.16, -7.04, 33.45], [-6.97, -7.77, 33.47], [-6.16, -3.4, 31.94], [-5.04, -7.62, 32.0], [-5.62, -5.52, 31.71], [-3.19, -7.03, 48.53], [-1.07, -6.58, 48.4], [-10.16, -4.48, 48.41], [-1.81, -4.78, 46.94], [-0.78, -8.52, 46.99], [-2.68, -8.89, 45.59], [-8.56, -2.16, 45.59], [-8.03, -4.03, 44.25], [-9.06, -0.29, 44.25], [-1.29, -6.65, 42.9], [-9.94, -4.41, 42.9], [-6.64, -1.79, 41.55], [-0.78, -8.52, 41.55], [-2.68, -8.9, 40.2], [-8.55, -2.16, 40.2], [-3.2, -7.03, 38.85], [-9.06, -0.29, 38.85], [-1.29, -6.65, 37.5], [-9.94, -4.41, 37.5], [-6.64, -1.79, 36.14], [-0.79, -8.53, 36.15], [-2.67, -8.91, 34.8], [-8.54, -2.21, 34.82], [-8.03, -4.02, 33.36], [-2.17, -10.75, 33.39], [-1.28, -6.41, 32.16], [-9.92, -4.49, 31.96], [-0.82, -8.41, 31.21]], "relaxed_positions_A": [[-0.97, -1.59, 7.47], [-9.08, 1.48, 7.94], [-0.51, -5.88, 9.95], [-5.06, -3.1, 9.96], [-6.06, -0.56, 10.0], [-2.49, -2.45, 10.04], [-9.11, 1.49, 12.02], [-2.78, -4.49, 12.88], [-0.93, -1.5, 12.88], [-4.27, -1.5, 13.68], [-5.2, -2.99, 15.72], [-10.03, 0.0, 15.72], [-1.17, -3.41, 15.72], [-7.37, 0.42, 15.72], [-4.27, -1.5, 17.76], [-0.93, -1.5, 18.56], [-2.78, -4.49, 18.56], [-9.11, 1.5, 19.36], [-10.03, 0.0, 21.41], [-5.2, -2.99, 21.41], [-6.01, -0.42, 21.41], [-2.53, -2.57, 21.41], [-9.11, 1.5, 23.45], [-2.78, -4.47, 24.37], [-0.95, -1.53, 24.22], [-4.27, -1.52, 25.11], [-5.2, -3.04, 27.15], [-9.87, -0.05, 27.12], [-1.18, -3.54, 27.47], [-7.29, 0.51, 27.27], [-4.47, -1.28, 29.2], [-2.9, -4.96, 29.92], [-4.67, -7.58, 7.47], [-3.12, -10.49, 7.94], [-3.49, 0.11, 9.95], [-8.05, 2.88, 9.96], [-9.04, 5.43, 10.0], [-6.2, -8.43, 10.04], [-2.42, 1.49, 12.02], [-5.76, 1.5, 12.88], [-4.63, -7.48, 12.88], [-7.25, 4.49, 13.68], [-8.18, 2.99, 15.72], [-3.34, 0.0, 15.72], [-4.88, -9.4, 15.72], [-1.4, -11.55, 15.72], [-7.25, 4.49, 17.76], [-4.63, -7.48, 18.56], [-5.76, 1.5, 18.56], [-2.42, 1.5, 19.36], [-3.34, 0.0, 21.41], [-8.18, 2.99, 21.41], [-9.71, -6.41, 21.41], [-6.24, -8.56, 21.41], [-2.42, 1.5, 23.45], [-5.81, 1.48, 24.29], [-4.69, -7.46, 24.22], [-7.34, 4.43, 25.01], [-8.22, 3.04, 27.18], [-3.33, -0.03, 27.11], [-4.11, 2.56, 27.04], [-0.67, 0.31, 26.98], [-7.97, -7.22, 29.06], [-5.25, 2.18, 29.85], [-7.66, -1.59, 7.47], [-6.1, -4.5, 7.94], [-7.19, -5.88, 9.95], [-2.08, -9.09, 9.96], [-3.08, -6.54, 10.0], [-9.18, -2.45, 10.04], [-6.13, -4.5, 12.02], [-9.47, -4.49, 12.88], [-7.61, -1.5, 12.88], [-1.29, -7.48, 13.68], [-2.21, -8.98, 15.72], [-7.05, -5.99, 15.72], [-7.86, -3.41, 15.72], [-4.38, -5.56, 15.72], [-1.29, -7.48, 17.76], [-7.61, -1.5, 18.56], [-9.47, -4.49, 18.56], [-6.12, -4.49, 19.36], [-7.05, -5.99, 21.41], [-2.21, -8.98, 21.41], [-3.02, -6.41, 21.41], [-9.22, -2.57, 21.41], [-6.12, -4.49, 23.45], [-9.43, -4.49, 24.15], [-7.55, -1.52, 24.33], [-1.22, -7.4, 25.03], [-2.16, -9.12, 26.83], [-7.15, -5.86, 26.92], [-7.86, -3.29, 27.11], [-4.46, -5.6, 27.03], [-1.46, -7.71, 28.97], [-0.27, -0.59, 29.98], [-5.26, 0.46, 48.52], [-3.13, 0.91, 48.39], [-2.55, -2.98, 48.4], [-4.59, -9.26, 46.94], [-2.84, -1.04, 46.98], [-4.74, -1.4, 45.58], [-0.94, -0.66, 45.58], [-0.42, -2.53, 44.24], [-2.17, -10.76, 44.24], [-3.35, 0.84, 42.89], [-2.33, -2.91, 42.89], [-9.42, -6.27, 41.54], [-2.84, -1.04, 41.54], [-4.74, -1.41, 40.19], [-0.94, -0.66, 40.19], [-5.26, 0.46, 38.84], [-2.17, -10.76, 38.84], [-3.35, 0.84, 37.49], [-2.33, -2.91, 37.49], [-9.43, -6.27, 36.13], [-2.84, -1.03, 36.13], [-4.75, -1.41, 34.77], [-0.94, -0.62, 34.79], [-0.47, -2.53, 33.51], [-4.23, -3.27, 33.41], [-3.34, 0.99, 31.95], [-2.28, -3.05, 32.08], [-2.92, -1.1, 31.12], [-0.42, -2.53, 48.52], [-7.96, 3.9, 48.39], [-7.39, 0.01, 48.4], [-9.43, -6.27, 46.94], [-7.68, 1.96, 46.98], [-9.57, 1.59, 45.58], [-5.78, 2.33, 45.58], [-5.26, 0.46, 44.24], [-7.01, -7.77, 44.24], [-8.19, 3.83, 42.89], [-7.16, 0.09, 42.89], [-4.59, -9.27, 41.54], [-7.68, 1.96, 41.54], [-9.58, 1.58, 40.19], [-5.77, 2.33, 40.19], [-0.42, -2.53, 38.84], [-7.01, -7.77, 38.84], [-8.19, 3.83, 37.49], [-7.16, 0.09, 37.49], [-4.58, -9.27, 36.13], [-7.66, 1.96, 36.15], [-9.58, 1.59, 34.84], [-5.76, 2.3, 34.77], [-5.23, 0.43, 33.35], [-9.06, -0.3, 33.51], [-8.27, 3.99, 32.12], [-7.16, -0.22, 32.0], [-7.75, 1.88, 31.76], [-8.03, -4.03, 48.52], [-5.9, -3.58, 48.39], [-5.33, -7.47, 48.4], [-6.65, -1.78, 46.94], [-5.62, -5.53, 46.98], [-7.51, -5.89, 45.58], [-3.72, -5.15, 45.58], [-3.2, -7.02, 44.24], [-4.23, -3.28, 44.24], [-6.13, -3.65, 42.89], [-5.1, -7.4, 42.89], [-1.81, -4.78, 41.54], [-5.62, -5.52, 41.54], [-7.52, -5.9, 40.19], [-3.71, -5.15, 40.19], [-8.04, -4.03, 38.84], [-4.23, -3.28, 38.84], [-6.13, -3.65, 37.49], [-5.1, -7.4, 37.49], [-1.83, -4.78, 36.15], [-5.63, -5.52, 36.14], [-7.53, -5.87, 34.76], [-3.73, -5.15, 34.78], [-3.17, -7.02, 33.43], [-6.98, -7.78, 33.46], [-6.16, -3.41, 31.91], [-5.05, -7.62, 31.98], [-5.64, -5.53, 31.66], [-3.2, -7.02, 48.52], [-1.07, -6.57, 48.39], [-10.17, -4.48, 48.4], [-1.81, -4.77, 46.94], [-0.78, -8.52, 46.98], [-2.68, -8.88, 45.58], [-8.56, -2.16, 45.58], [-8.04, -4.03, 44.24], [-9.06, -0.29, 44.24], [-1.3, -6.65, 42.89], [-9.94, -4.4, 42.89], [-6.65, -1.78, 41.54], [-0.78, -8.52, 41.54], [-2.69, -8.89, 40.19], [-8.55, -2.16, 40.19], [-3.2, -7.02, 38.84], [-9.06, -0.29, 38.84], [-1.3, -6.65, 37.49], [-9.94, -4.4, 37.49], [-6.64, -1.78, 36.14], [-0.79, -8.53, 36.14], [-2.68, -8.9, 34.77], [-8.54, -2.19, 34.8], [-8.03, -4.0, 33.34], [-2.16, -10.74, 33.36], [-1.29, -6.39, 32.13], [-9.91, -4.49, 31.92], [-0.81, -8.4, 31.2]], "largest_force_eV_per_A": 0.029}, "notes_on_the_results": {"warnings": ["TlSe's bare levels, and so the dipole, are those of its partly filled plane, and may be far from a real surface's. So may the line-up, where the crystals hardly bond.", "GaP's bare levels, and so the dipole, are those of its partly filled plane, and may be far from a real surface's. So may the line-up, where the crystals hardly bond.", "The joined cell has rearranged, moving an atom of Tl in TlSe by 2.4 Å, and another search could end elsewhere."]}, "run_times": ["structure search with the learned potential PET-MAD and D3 (208 atoms): 457 s on 16 vCPUs (AMD EPYC).", "r²SCAN+rVV10 potentials and edges of a bulk crystal in our DFT code, 2 runs (2 to 8 atoms): 3 to 18 s each on 16 vCPUs (AMD EPYC, Intel Xeon).", "HSE06 band edges of a bulk crystal in our DFT code, 2 runs (2 to 8 atoms): 8 to 10 s each on 16 vCPUs (AMD EPYC, Intel Xeon).", "r²SCAN+rVV10 relaxation of a slab in our DFT code, 5 runs (96 to 208 atoms): 110 to 3,534 s each on 16 vCPUs (AMD EPYC, Intel Xeon).", "r²SCAN+rVV10 single point of a slab in our DFT code, 5 runs (96 to 208 atoms): 34 to 387 s each on 16 vCPUs (AMD EPYC, Intel Xeon)."]}